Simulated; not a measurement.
{"formula": "CaPt5Sn2", "space_group": "Immm", "property": "plasma frequency and Fermi velocity", "method": {"name": "r²SCAN", "program": "The DFT code and BoltzTraP2 26.3.1", "known_error": "In our tests on 28 metals, its plasma frequencies missed the measured ones by 13% in the median and were mostly too high, most of all in the magnets Fe and FeSn, at 1.7 and 2.6 times the measured."}, "notes": ["BoltzTraP2 interpolated the bands from 560 irreducible k-points. The sums over the Fermi surface are at 300 K, without spin–orbit coupling. The plasma frequency is Drude's, unscreened. All electrons are taken to have one mean free path λ, which isn't calculated. Correlations that make electrons heavier are left out."], "values": {"plasma_frequency_eV": 3.71, "rms_fermi_velocity_1e5_m_per_s": 5.49, "resistivity_times_mean_free_path_1e-16_ohm_m2": 22.4, "lowest_plasma_frequency_eV": 2.69, "highest_plasma_frequency_eV": 4.89, "resistivity_times_mean_free_path_along_best_axis_1e-16_ohm_m2": 12.9, "resistivity_times_mean_free_path_along_worst_axis_1e-16_ohm_m2": 41.7}, "structure": {"cell": {"a": 3.919, "b": 7.394, "c": 10.657}, "sites": [["Ca", "2a", 0, 0, 0], ["Pt", "2d", 0.5, 0, 0.5], ["Pt", "8l", 0, 0.1964, 0.3688], ["Sn", "4j", 0.5, 0, 0.2493]], "relaxed_in": "r²SCAN", "starting_structure": "a guess, made by putting other elements into a known structure and scaling its cell"}, "ground_state": {"method": "r²SCAN", "program": "dft", "energy_above_hull_meV_per_atom": 161, "magnetic_order": "none"}, "notes_on_the_results": {"notes": ["The plasma frequency is 4.89 eV along b, 3.19 along c and 2.69 along a, with a root mean square of 3.71. On their own k-mesh, these sums have 0.34 states per eV and atom at the Fermi level.", "The resistivity times λ is 12.9 × 10⁻¹⁶ Ω m² along b, 31.0 along c and 41.7 along a, with a harmonic mean of 22.4."]}, "run_times": {"this_property": ["r²SCAN single point with band energies (8 atoms, 288 k-points, bands at 98 k-points): 25 s on 4 vCPUs (AMD EPYC).", "r²SCAN single point with band energies, 4 runs (8 atoms, 288 k-points): from 9 s to 17 s (both of those: bands at 320 k-points) on 16 vCPUs (AMD EPYC), summing to 55 s.", "BoltzTraP2, band interpolation and Boltzmann transport, 3 runs (8 atoms): from 5 s (4 bands, 98 irreducible k-points) to 6 s (5 bands, 560 irreducible k-points) on 4 vCPUs (AMD EPYC), summing to 17 s.", "Together these used 17 vCPU-minutes."]}}